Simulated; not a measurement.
{"property": "how strain changes a point defect's energies", "host": "wurtzite GaN", "formula": "GaN", "defect": "Cd on a site of Ga paired with F on a site of N", "symbol": "Cd_Ga–F_N", "method": "Plane-wave PAW DFT, in a supercell of 156 sites with one k-point away from Γ, Gaussian smearing of 0.01 eV and no symmetry, at 0 K and without vibrations, dispersion or spin–orbit coupling. Each charge starts from its own lowest site, structure and spin, which a search of many sites, rebonded shapes and random moves had found in r²SCAN and HSE06, without strain and with an older build. HSE06 relaxed the atoms to 0.005 eV/Å without strain, and to 0.01 at each strain of the series. DD-r²SCAN and r²SCAN each moved the atoms again, without strain. Each method has its own lattice and elastic constants, and its cutoff's middle is 510 eV in HSE06, 570 eV in DD-r²SCAN and 570 eV in r²SCAN. DD-r²SCAN is a dielectric-dependent global hybrid on r²SCAN, whose 18.4% of exact exchange is the inverse of r²SCAN's optical permittivity. G₀W₀ gives only the slope of the host's gap, on r²SCAN's orbitals and lattice and among 6×6×2 k-points, and warned that its gap or screening isn't converged. Each relaxed cell was searched for lower electronic states. A strained one starts from the unstrained structure and magnetic order, so another form may come lower under strain. Dipoles come from the stress less the perfect supercell's, averaged over the defect's own symmetry. Charged formation energies have Kumagai and Oba's correction, with r²SCAN's static permittivity and its slope in the strain. Their dipoles take the band edge's own slope, in place of the program's estimated offset.", "known_error": "Against measurements, and as a share of their mean size, HSE06 missed the volumes of 12 dopants in Si, Ge, GaAs and diamond by 20% on average, the pressure shifts of 16 levels in Si, Ge, GaAs and InP by 19%, and the traceless dipoles of 6 defects in Si and diamond by 26%, with every clear sign right. Most of those levels' shifts are largely the band's own. No other host was checked, and so no oxide or nitride.", "definitions": "Strain and stress are positive in tension. The conventional cell's a lies along x and its b in the plane of x and y, and tensors are listed as xx, yy, zz, yz, xz and xy. The elastic dipole is minus the formation energy's slope in the strain, with the atoms' chemical potentials fixed. The relaxation volume is that energy's slope in the pressure, where 1 Å³ is 6.24 meV/GPa. It's the crystal's change of volume at a fixed number of sites. An atom's listed neighbours are only its nearest, and may leave out bonds that are over about a tenth longer. A charged defect's values depend on where its electrons go, and have the Fermi level tied to the valence band's top unless they name the conduction band. Where a strain splits either edge, dipoles and slopes take its mean, while the series takes the highest valence state and the lowest conduction one. Under biaxial strain the crystal is a film on the named plane with a free face, and under uniaxial stress a bar along the named direction with free sides, both by linear elasticity. Slopes are for the printed orientation under each equivalent plane or direction. The series takes at each sign the one that lowers the energy most, as if the defect could turn. Each charge is oriented and turned by itself, so the difference of two charges' printed slopes needn't be a level's. The values hold only for the printed form and its copies under the host's symmetry. Any form on an unlike site or along an unlike bond (basal instead of along c, or the reverse) wasn't strained, though it can lie close in energy and have slopes of the other sign.", "notes": [], "host_crystal": {"space_group": "P6_3mc", "a_b_c_Å": {"HSE06": [3.185, 3.185, 5.178], "DD-r²SCAN": [3.171, 3.171, 5.157], "r²SCAN": [3.184, 3.184, 5.184]}, "volume_per_atom_Å3": {"HSE06": 11.37, "DD-r²SCAN": 11.23, "r²SCAN": 11.38}, "bulk_modulus_GPa": {"HSE06": 199, "DD-r²SCAN": 209, "r²SCAN": 196}, "elastic_constants_in_HSE06_GPa": {"C11": 368, "C12": 134, "C13": 96, "C33": 402, "C44": 101, "C66": 117}, "band_gap_eV": {"HSE06": 3.22, "DD-r²SCAN": 3.81, "r²SCAN": 2.37}, "gap_under_pressure_meV_per_GPa": {"HSE06": 38.6, "DD-r²SCAN": 37.6, "r²SCAN": 35.7, "G₀W₀": 46.2}, "dipole_to_add_per_unit_charge_for_the_conduction_band_in_HSE06_eV": [5.9, 5.9, 11.2, 0.0, 0.0, 0.0]}, "states": [{"charge": 1, "net_spin_μB": 0, "structure_in_HSE06": {"point_group_within_0.1_Å": "m", "in_words": "One Cd has 3 N at 2.12 to 2.13 Å and 1 F at 2.40 Å, and lies 0.16 Å from a site of Ga, which in the perfect crystal has 4 neighbours at a mean 1.95 Å. One F has 3 Ga at 2.12 to 2.19 Å and 1 Cd at 2.40 Å, and lies 0.30 Å from a site of N, which in the perfect crystal has 4 neighbours at a mean 1.95 Å. The host's other largest moves are Ga by 0.31 Å.", "nearest_atoms_Å": ["F 0.99 -0.57 -0.39", "Cd -0.99 0.57 0.38", "Ga 2.56 0.61 0.42", "Ga 0.75 -2.52 0.41", "N -0.83 2.54 -0.38", "N -2.62 -0.55 -0.38", "N -0.84 0.48 2.50", "Ga 0.74 -0.43 -2.56"]}, "Bader_charges_and_volumes_in_HSE06": "Cd +1.03 e and 15.8 Å³; F -0.83 e and 12.1 Å³; the perfect host's Ga +1.69 e and 9.1 Å³; the perfect host's N -1.69 e and 13.7 Å³", "elastic_dipole_eV": {"HSE06": [15.8, 16.7, 13.4, -0.4, 0.7, 0.7], "DD-r²SCAN": [16.1, 16.9, 13.5, -0.4, 0.7, 0.7], "r²SCAN": [15.7, 16.6, 13.2, -0.4, 0.7, 0.7]}, "relaxation_volume_Å3": {"HSE06": 12.3, "DD-r²SCAN": 11.9, "r²SCAN": 12.4}, "relaxation_volume_with_the_Fermi_level_at_the_conduction_band_Å3": {"HSE06": 18.5, "DD-r²SCAN": 17.9, "r²SCAN": 18.1}, "slopes_of_the_formation_energy": {"meV_per_%_of_biaxial_strain": {"(0 0 1)": {"HSE06": -260, "DD-r²SCAN": -265, "r²SCAN": -261}}, "meV_per_%_of_strain_under_uniaxial_stress": {"[1 0 0], [0 1 0]": {"HSE06": -83, "DD-r²SCAN": -84, "r²SCAN": -82}, "[1 1 0]": {"HSE06": -100, "DD-r²SCAN": -100, "r²SCAN": -99}}}}, {"charge": -1, "net_spin_μB": 0, "structure_in_HSE06": {"point_group_within_0.1_Å": "1", "in_words": "One F lies between the sites, with 1 Ga at 1.87 Å, 1 Ga at 2.03 Å and 1 Cd at 2.24 Å. One Cd has 3 N at 2.16 to 2.25 Å, 1 F at 2.24 Å and 1 Ga at 2.89 Å, and lies 0.16 Å from a site of Ga, which in the perfect crystal has 4 neighbours at a mean 1.95 Å. A site of N, which in the perfect crystal has 4 neighbours at a mean 1.95 Å, is empty, with 1 Ga at 1.80 Å, 1 Cd at 1.86 Å, 1 Ga at 1.98 Å and 1 Ga at 2.36 Å from its middle. The host's other largest moves are Ga by 0.41 Å.", "nearest_atoms_Å": ["F 0.63 0.38 -0.72", "Cd -1.09 0.20 0.70", "Ga 0.47 -2.24 0.70", "Ga 0.47 -0.54 -2.35", "Ga 2.07 0.33 0.70", "N -2.90 -0.69 -0.08", "N -1.13 0.33 2.87", "N -1.14 2.32 -0.03"]}, "Bader_charges_and_volumes_in_HSE06": "F -0.85 e and 9.8 Å³; Cd +0.94 e and 15.6 Å³", "elastic_dipole_eV": {"HSE06": [11.9, 9.9, 24.0, -0.8, 0.0, 1.5], "DD-r²SCAN": [11.9, 9.9, 24.4, -0.8, -0.1, 1.5], "r²SCAN": [11.1, 9.0, 23.8, -0.7, 0.1, 1.3]}, "relaxation_volume_Å3": {"HSE06": 12.3, "DD-r²SCAN": 11.8, "r²SCAN": 11.9}, "relaxation_volume_with_the_Fermi_level_at_the_conduction_band_Å3": {"HSE06": 6.1, "DD-r²SCAN": 5.8, "r²SCAN": 6.2}, "slopes_of_the_formation_energy": {"meV_per_%_of_biaxial_strain": {"(0 0 1)": {"HSE06": -103, "DD-r²SCAN": -99, "r²SCAN": -89}}, "meV_per_%_of_strain_under_uniaxial_stress": {"[1 0 0]": {"HSE06": -48, "DD-r²SCAN": -47, "r²SCAN": -44}, "[1 1 0]": {"HSE06": -46, "DD-r²SCAN": -44, "r²SCAN": -38}, "[0 1 0]": {"HSE06": -11, "DD-r²SCAN": -10, "r²SCAN": -8}}}}], "levels": [{"transition": "(+1/-1)", "notes": ["In r²SCAN it lies outside the gap."], "above_the_valence_band_eV": {"HSE06": 3.09, "DD-r²SCAN": 3.32, "r²SCAN": 2.47}, "growth_of_its_distance_from_the_valence_band_meV_per_GPa": {"HSE06": 0, "DD-r²SCAN": 0, "r²SCAN": -1}, "growth_of_its_distance_from_the_conduction_band_meV_per_GPa": {"HSE06": 39, "DD-r²SCAN": 38, "r²SCAN": 37}}], "agreement_of_the_methods": "Each of the defect's volumes and slopes has 3 methods. Of the 12 that aren't close to zero, they agree on every sign, and their range is a median 4% of the largest size.", "series_in_HSE06": {"hydrostatic_pressure": {"volume_change_%": [-1.5, 0.0, 1.5], "pressure_GPa": [3.09, 0.0, -2.88], "band_gap_eV": [3.341, 3.225, 3.11], "charge_+1": {"change_in_formation_energy_meV": [231, 0, -228], "the_same_at_the_conduction_band_meV": [347, 0, -343], "mean_distance_from_Cd_to_its_3_nearest_N_Å": [2.115, 2.124, 2.134], "mean_distance_from_F_to_its_3_nearest_Ga_Å": [2.127, 2.143, 2.159]}, "charge_-1": {"change_in_formation_energy_meV": [228, 0, -232], "mean_distance_from_F_to_its_2_nearest_Ga_Å": [1.947, 1.95, 1.95], "mean_distance_from_Cd_to_its_3_nearest_N_Å": [2.18, 2.192, 2.206]}, "(+1/-1)_above_the_valence_band_eV": [3.089, 3.091, 3.089]}, "biaxial_strain_on_(0 0 1)": {"strain_%": [-2.0, -1.0, 0.0, 1.0, 2.0], "stress_GPa": [-9.77, -4.71, 0.0, 4.37, 8.4], "volume_change_per_unit_strain": 1.52, "band_gap_eV": [3.321, 3.282, 3.225, 3.094, 2.944], "rise_of_the_valence_top_beyond_its_mean_slope_meV": [15, 4, 0, 62, 137], "charge_+1": {"change_in_formation_energy_meV": [510, 258, 0, -204, -404], "the_same_at_the_conduction_band_meV": [606, 315, 0, -335, -685], "mean_distance_from_Cd_to_its_3_nearest_N_Å": [2.106, 2.115, 2.124, 2.134, 2.144], "mean_distance_from_F_to_its_3_nearest_Ga_Å": [2.118, 2.13, 2.143, 2.156, 2.168]}, "charge_-1": {"change_in_formation_energy_meV": [98, 74, 0, -209, -493], "mean_distance_from_F_to_its_2_nearest_Ga_Å": [1.961, 1.959, 1.95, 1.933, 1.937], "mean_distance_from_Cd_to_its_3_nearest_N_Å": [2.166, 2.177, 2.192, 2.215, 2.224]}, "(+1/-1)_above_the_valence_band_eV": [2.884, 2.998, 3.091, 3.088, 3.046], "notes": ["At +2%, (+1/-1) lies in the conduction band, so the charge -1 isn't stable in the gap there, though the supercell holds it."]}, "uniaxial_stress_along_[1 0 0]_unless_another_is_named": {"strain_%": [-1.0, 0.0, 1.0], "stress_GPa": [-3.15, 0.0, 3.02], "volume_change_per_unit_strain": 0.52, "band_gap_eV": [3.206, 3.225, 3.166], "rise_of_the_valence_top_beyond_its_mean_slope_meV": [39, 0, 36], "charge_+1": {"direction": ["[1 0 0]", null, "[1 1 0]"], "change_in_formation_energy_meV": [119, 0, -69], "the_same_at_the_conduction_band_meV": [100, 0, -128], "mean_distance_from_Cd_to_its_3_nearest_N_Å": [2.121, 2.124, 2.128], "mean_distance_from_F_to_its_3_nearest_Ga_Å": [2.141, 2.143, 2.152]}, "charge_-1": {"direction": ["[0 1 0]", null, "[1 0 0]"], "change_in_formation_energy_meV": [-31, 0, -87], "mean_distance_from_F_to_its_2_nearest_Ga_Å": [1.945, 1.95, 1.956], "mean_distance_from_Cd_to_its_3_nearest_N_Å": [2.195, 2.192, 2.195]}, "(+1/-1)_above_the_valence_band_eV": [3.016, 3.091, 3.081]}}, "run_times": ["HSE06 relaxation and search for lower states of the perfect supercell, in the DFT code (156 atoms): 30 s on one H200.", "HSE06 relaxation and search for lower states, in the DFT code, 2 runs (156 atoms): 29 to 34 s each on one H100.", "HSE06 relaxations and searches for lower states under strain of the perfect supercell, in the DFT code, 4 runs (156 atoms): 46 to 88 s each on one H200.", "HSE06 relaxations and searches for lower states under strain of the perfect supercell, in the DFT code (156 atoms): 52 s on one H100.", "HSE06 relaxations and searches for lower states under strain, in the DFT code, 2 runs (156 atoms): 181 to 206 s each on one H100.", "DD-r²SCAN relaxation and search for lower states of the perfect supercell, in the DFT code (156 atoms): 40 s on one H200.", "DD-r²SCAN relaxation and search for lower states, in the DFT code, 2 runs (156 atoms): 40 to 43 s each on one H100.", "r²SCAN relaxation and search for lower states of the perfect supercell, in the DFT code (156 atoms): 181 s on 8 vCPUs (AMD EPYC).", "r²SCAN relaxation and search for lower states, in the DFT code, 2 runs (156 atoms): 171 to 215 s each on 8 vCPUs (AMD EPYC 9755)."]}